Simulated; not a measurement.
{"material": "I4/mmm Ca₄Sb₂O(001) on P6₃mc GaN(10-10)", "family": "junctions of semiconductors and insulators", "design": {"substrate": "GaN", "film": "Ca4Sb2O", "fit": 1}, "method": "One abrupt interface between two stoichiometric slabs in vacuum, at 0 K, with the film strained to the substrate. Indices are on the axes of each space group's standard setting. Each crystal was relaxed beforehand in r²SCAN+rVV10 in VASP. The learned potential PET-MAD ranked its faces and endings, and with D3 chose the arrangement, and but for magnetic metals and some other magnets set the film's thinning and inner displacements and each slab's far face, which DFT holds as they are. r²SCAN+rVV10 in our DFT code (PAW, 480 eV, dipole correction) relaxed up to 6 Å on each side of the interface, and the same atoms of each slab alone, for up to three pairs of endings. The values are those of the pair with the highest work of separation less the cost of its two cuts, which is the potential's less what the bare slabs gain in DFT. Band edges are those of the unstrained bulk crystals in HSE06, plus any spin–orbit shift from r²SCAN in VASP, lined up by the atoms' potentials in each slab's middle, and followed to the interface along any field there.", "check_against_measurements": {"summary": "The valence offsets were compared with published measurements on 103 pairs, whatever face was measured, and the conduction offsets on 40, many of them derived from measured gaps. They were 0.91 and 0.93 eV off (root mean square). Half of the valence offsets were within 0.38 eV, but 19 missed by over 1 eV, and the worst by 3.9 eV. Sorted afterwards, those with a face that is said to be made neutral by a partly filled plane, or with a warning of a field, did no better than predicting no change, and those with a gap of over 6 eV were about 1.2 eV off. The work and the dipole are unchecked. About a fifth of the library was added after this comparison: most of its magnets, ordered alloys and semimetals, every crystal of over 24 atoms, and those with Pr, Nd or a noble gas.", "properties": {"valence offset": {"bar": "missed, with a mean error in a change of 0.92 eV, against a bar of 0.35 and 1.76 for predicting no change", "least_change_taken_as_resolved": "0.95 eV"}, "conduction offset": {"bar": "missed, with a mean error in a change of 0.70 eV, against a bar of 0.35 and 1.42 for predicting no change", "least_change_taken_as_resolved": "0.95 eV"}}}, "known_limit": "Our DFT code often warns that a k-mesh, which is shifted off Γ, lacks the crystal's symmetry. For 107 bulk crystals with that warning, the HSE06 gaps were within 0.1 eV of VASP's. Its effect on the slabs is untested.", "warnings": ["Nothing tests how far the two crystals would react in time, or whether this interface could be grown. Other faces, endings or oxygen contents can give very different values."], "caution": "Some of these results are doubtful; see the notes after them.", "substrate": {"formula": "GaN", "space_group": "P6_3mc", "lattice_lengths_A": [3.182, 3.182, 5.183], "face": "(10-10)", "cells_in_the_ending": 1, "outer_planes_before_relaxing": "GaN, GaN at 0.9 Å, GaN at 2.8 Å", "on_the_relaxed_bare_face": "each element's outermost atom lies at a depth of 0.0 Å for N and 0.2 Å for Ga", "hse06_gap_eV": 3.2, "r2scan_rvv10_gap_without_spin_orbit_coupling_eV": 2.32, "spin_orbit_coupling_included": true, "bare_ionisation_energy_eV": 6.54, "bare_electron_affinity_eV": 3.34}, "film": {"formula": "Ca4Sb2O", "space_group": "I4/mmm", "lattice_lengths_A": [4.679, 4.679, 16.253], "face": "(001)", "cells_in_the_ending": 1, "outer_planes_before_relaxing": "Ca, Sb at 0.4 Å, Ca₂O at 2.7 Å", "on_the_relaxed_bare_face": "each element's outermost atom lies at a depth of 0.0 Å for Ca, 0.2 Å for Sb and 2.5 Å for O", "note": "The lattice lengths are the unstrained crystal's, and the bare levels the strained film's.", "hse06_gap_eV": 1.36, "r2scan_rvv10_gap_without_spin_orbit_coupling_eV": 1.24, "spin_orbit_coupling_included": true, "bare_ionisation_energy_eV": 4.02, "bare_electron_affinity_eV": 2.66}, "fit": "3 cells of Ca₄Sb₂O(001) on 4 of GaN(10-10), with [1-10] along [1-210], in 66.0 Å² and 175 atoms; the film is strained by +4.4% and −3.8% in the plane and +0.2% along its normal", "values": {"valence_offset_eV": 1.87, "conduction_offset_eV": 0.04, "work_of_separation_J_per_m2": 1.03, "shortest_distance_across_A": 2.33, "interface_dipole_eV": -0.64, "alignment": "between types I and II, as the two conduction edges are nearly level"}, "standard_errors": {}, "definitions": {"valence_offset_eV": "The film's valence edge less the substrate's.", "conduction_offset_eV": "The film's conduction edge less the substrate's.", "work_of_separation_J_per_m2": "The energy to part the interface into two relaxed slabs, with the film still strained.", "shortest_distance_across_A": "The shortest distance between an atom of the substrate and one of the film.", "interface_dipole_eV": "How far joining raises the film's levels against the substrate's, from where a common vacuum level puts them."}, "search": ["the learned potential PET-MAD, with D3's dispersion, relaxed 32 placings, and has a work of separation of 1.14 J/m² for this one", "GaN ends, before relaxing and in one cell of its face, in GaN, GaN at 0.9 Å, GaN at 2.8 Å", "Ca₄Sb₂O ends, before relaxing and in one cell of its face, in Ca, Sb at 0.4 Å, Ca₂O at 2.7 Å"], "other_endings": [], "bonding": "shortest distance across 2.33 Å (Ca–N, the film's atom first); contacts within 1.17 times their covalent radii and 0.7 Å of both atoms' shortest: Ca–N 4.5 per nm² at 2.33–2.66 Å, Sb–Ga 3.0 per nm² at 2.77–2.80 Å, Ca–Ga 3.0 per nm² at 3.03–3.04 Å", "structure": {"cell_A": [[-6.365, 0.0, 0.0], [-3.182, -10.366, 0.0], [0.0, 0.0, 56.0]], "symbols": "Ga N Ga N Ga N Ga N Ga N Ga N Ga N Ga N Ga N Ga N Ga N Ga N Ga N Ga N Ga N Ga N Ga N Ga N Ga N Ga N Ga N Ga N Ga N Ga N Ga N Ga N Ga N Ga N Ga N Ga N Ga N Ga N Ga N Ga N Ga N Ga N Ga N Ga N Ga N Ga N Ga N Ga N Ga N Ga N Ga N Ga N Ga N Ga N Ga N Ga N Ga N Ga N Ga N Ga N Ga N Ga N Ca Sb Ca Ca O Sb Ca Ca Sb Ca Ca O Sb Ca Ca Sb Ca Ca O Sb Ca Ca Sb Ca Ca O Sb Ca Ca Sb Ca Ca O Sb Ca Ca Sb Ca Ca O Sb Ca Ca Sb Ca Ca O Sb Ca Ca Sb Ca Ca O Sb Ca Ca Sb Ca Ca O Sb Ca", "substrate_atoms": 112, "positions_from_the_learned_potential_A": [[-3.18, -0.17, 7.62], [-3.18, -1.96, 7.36], [-4.77, -2.58, 8.16], [-4.77, -4.52, 8.24], [-4.77, -0.02, 10.14], [-4.77, -1.96, 10.08], [-6.36, -2.58, 10.99], [-6.37, -4.54, 11.0], [-3.18, -0.0, 12.84], [-3.18, -1.95, 12.84], [-4.77, -2.59, 13.76], [-4.77, -4.54, 13.76], [-4.77, -0.0, 15.59], [-4.77, -1.95, 15.59], [-6.36, -2.59, 16.51], [-6.36, -4.54, 16.51], [-3.18, -0.0, 18.35], [-3.18, -1.95, 18.35], [-4.77, -2.59, 19.27], [-4.77, -4.54, 19.27], [-7.96, -10.36, 21.08], [-4.78, -1.95, 21.1], [-6.33, -2.6, 22.0], [-6.37, -4.54, 22.03], [-6.42, -10.36, 23.85], [-3.27, -1.95, 23.88], [-4.76, -2.77, 24.86], [-4.76, -4.67, 24.75], [-6.37, -0.17, 7.62], [-6.36, -1.96, 7.36], [-1.59, -2.58, 8.16], [-1.59, -4.52, 8.24], [-1.59, -0.02, 10.14], [-1.59, -1.96, 10.08], [-3.18, -2.58, 10.99], [-3.18, -4.54, 11.0], [-6.36, -0.0, 12.84], [-6.36, -1.95, 12.84], [-1.59, -2.59, 13.76], [-1.59, -4.54, 13.76], [-1.59, -0.0, 15.59], [-1.59, -1.95, 15.59], [-3.18, -2.59, 16.51], [-3.18, -4.54, 16.51], [-6.36, -0.0, 18.35], [-6.36, -1.95, 18.35], [-1.59, -2.59, 19.27], [-1.59, -4.54, 19.27], [-4.77, -10.35, 21.12], [-1.59, -1.95, 21.14], [-3.21, -2.6, 21.98], [-3.17, -4.54, 22.02], [-9.49, -10.36, 23.91], [-6.28, -1.95, 23.91], [-1.6, -2.61, 24.39], [-1.59, -4.42, 24.82], [-3.18, -5.35, 7.62], [-3.18, -7.14, 7.36], [-4.77, -7.76, 8.16], [-4.77, -9.71, 8.24], [-4.77, -5.2, 10.14], [-4.77, -7.14, 10.08], [-6.36, -7.76, 10.99], [-6.37, -9.72, 11.0], [-3.18, -5.18, 12.84], [-3.18, -7.14, 12.84], [-4.77, -7.77, 13.76], [-4.77, -9.73, 13.76], [-4.77, -5.18, 15.59], [-4.77, -7.14, 15.59], [-6.36, -7.77, 16.51], [-6.36, -9.73, 16.51], [-3.18, -5.18, 18.35], [-3.18, -7.14, 18.35], [-4.77, -7.77, 19.27], [-4.77, -9.73, 19.27], [-4.78, -5.18, 21.11], [-4.77, -7.14, 21.14], [-6.4, -7.79, 21.98], [-6.39, -9.73, 21.99], [-3.14, -5.14, 23.87], [-3.14, -7.1, 23.93], [-4.79, -7.96, 24.33], [-4.79, -9.74, 24.53], [-6.37, -5.35, 7.62], [-6.36, -7.14, 7.36], [-7.95, -7.76, 8.16], [-7.96, -9.71, 8.24], [-7.96, -5.2, 10.14], [-7.96, -7.14, 10.08], [-3.18, -7.76, 10.99], [-3.18, -9.72, 11.0], [-6.36, -5.18, 12.84], [-6.36, -7.14, 12.84], [-7.96, -7.77, 13.76], [-7.96, -9.73, 13.76], [-7.96, -5.18, 15.59], [-7.96, -7.14, 15.59], [-3.18, -7.77, 16.51], [-3.18, -9.73, 16.51], [-6.36, -5.18, 18.35], [-6.36, -7.14, 18.35], [-7.96, -7.77, 19.27], [-7.96, -9.73, 19.27], [-1.59, -5.16, 21.1], [-7.96, -7.11, 21.1], [-3.15, -7.79, 22.0], [-3.16, -9.73, 22.02], [-6.39, -5.16, 23.9], [-6.42, -7.11, 23.87], [-7.94, -7.8, 24.86], [-7.94, -9.71, 24.82], [-4.51, -6.79, 48.64], [-7.69, -6.79, 48.4], [-2.92, -5.06, 46.12], [-2.92, -8.52, 46.12], [-4.51, -6.79, 46.18], [-7.69, -6.79, 43.85], [-4.51, -6.79, 43.42], [-7.69, -6.79, 40.67], [-4.51, -6.79, 40.23], [-2.92, -8.52, 37.97], [-2.92, -5.06, 37.97], [-7.69, -6.79, 37.97], [-4.51, -6.79, 35.71], [-7.69, -6.79, 35.28], [-4.51, -6.79, 32.53], [-7.69, -6.79, 32.1], [-6.07, -8.54, 29.81], [-6.09, -5.1, 29.92], [-4.51, -6.76, 30.08], [-7.68, -6.83, 27.49], [-4.46, -6.0, 26.66], [-7.69, -10.24, 48.64], [-4.51, -10.25, 48.4], [-6.1, -8.52, 46.12], [-2.92, -1.61, 46.12], [-7.69, -10.25, 46.18], [-4.51, -10.25, 43.85], [-7.69, -10.24, 43.42], [-4.51, -10.25, 40.67], [-7.69, -10.25, 40.23], [-2.92, -1.61, 37.97], [-6.1, -8.52, 37.97], [-4.51, -10.24, 37.97], [-7.69, -10.25, 35.71], [-4.51, -10.24, 35.28], [-7.69, -10.25, 32.53], [-4.51, -10.25, 32.1], [-6.11, -1.56, 29.89], [-2.94, -8.54, 29.81], [-7.69, -10.22, 30.05], [-1.32, -0.01, 27.64], [-7.69, -10.21, 27.06], [-1.33, -3.33, 48.64], [-4.51, -3.34, 48.4], [-6.1, -1.61, 46.12], [-6.1, -5.06, 46.12], [-1.33, -3.34, 46.18], [-4.51, -3.34, 43.85], [-1.33, -3.33, 43.42], [-4.51, -3.33, 40.67], [-1.33, -3.34, 40.23], [-6.1, -5.06, 37.97], [-6.1, -1.61, 37.97], [-4.51, -3.33, 37.97], [-1.33, -3.34, 35.71], [-4.51, -3.33, 35.28], [-1.33, -3.33, 32.53], [-4.51, -3.34, 32.1], [-2.93, -5.1, 29.92], [-2.9, -1.56, 29.88], [-1.33, -3.41, 29.83], [-4.51, -3.08, 27.63], [-1.33, -3.53, 27.28]], "relaxed_positions_A": [[-3.18, -0.17, 7.62], [-3.18, -1.96, 7.36], [-4.77, -2.58, 8.16], [-4.77, -4.52, 8.24], [-4.77, -0.02, 10.14], [-4.77, -1.96, 10.08], [-6.36, -2.58, 10.99], [-6.37, -4.54, 11.0], [-3.18, -0.0, 12.84], [-3.18, -1.95, 12.84], [-4.77, -2.59, 13.76], [-4.77, -4.54, 13.76], [-4.77, -0.0, 15.59], [-4.77, -1.95, 15.59], [-6.36, -2.59, 16.51], [-6.36, -4.54, 16.51], [-3.18, -0.0, 18.35], [-3.18, -1.95, 18.35], [-4.77, -2.59, 19.27], [-4.77, -4.54, 19.27], [-7.95, -10.36, 21.09], [-4.76, -1.95, 21.09], [-6.33, -2.59, 22.02], [-6.36, -4.53, 22.02], [-6.41, -10.34, 23.87], [-3.25, -1.93, 23.88], [-4.75, -2.77, 24.88], [-4.75, -4.67, 24.74], [-6.37, -0.17, 7.62], [-6.36, -1.96, 7.36], [-1.59, -2.58, 8.16], [-1.59, -4.52, 8.24], [-1.59, -0.02, 10.14], [-1.59, -1.96, 10.08], [-3.18, -2.58, 10.99], [-3.18, -4.54, 11.0], [-6.36, -0.0, 12.84], [-6.36, -1.95, 12.84], [-1.59, -2.59, 13.76], [-1.59, -4.54, 13.76], [-1.59, -0.0, 15.59], [-1.59, -1.95, 15.59], [-3.18, -2.59, 16.51], [-3.18, -4.54, 16.51], [-6.36, -0.0, 18.35], [-6.36, -1.95, 18.35], [-1.59, -2.59, 19.27], [-1.59, -4.54, 19.27], [-4.76, -10.35, 21.13], [-1.58, -1.94, 21.13], [-3.2, -2.59, 22.01], [-3.17, -4.53, 22.02], [-9.48, -10.34, 23.91], [-6.26, -1.94, 23.89], [-1.57, -2.55, 24.5], [-1.57, -4.39, 24.82], [-3.18, -5.35, 7.62], [-3.18, -7.14, 7.36], [-4.77, -7.76, 8.16], [-4.77, -9.71, 8.24], [-4.77, -5.2, 10.14], [-4.77, -7.14, 10.08], [-6.36, -7.76, 10.99], [-6.37, -9.72, 11.0], [-3.18, -5.18, 12.84], [-3.18, -7.14, 12.84], [-4.77, -7.77, 13.76], [-4.77, -9.73, 13.76], [-4.77, -5.18, 15.59], [-4.77, -7.14, 15.59], [-6.36, -7.77, 16.51], [-6.36, -9.73, 16.51], [-3.18, -5.18, 18.35], [-3.18, -7.14, 18.35], [-4.77, -7.77, 19.27], [-4.77, -9.73, 19.27], [-4.77, -5.18, 21.12], [-4.76, -7.14, 21.13], [-6.4, -7.78, 21.99], [-6.39, -9.72, 21.99], [-3.12, -5.12, 23.89], [-3.12, -7.09, 23.9], [-4.77, -7.93, 24.29], [-4.77, -9.7, 24.51], [-6.37, -5.35, 7.62], [-6.36, -7.14, 7.36], [-7.95, -7.76, 8.16], [-7.96, -9.71, 8.24], [-7.96, -5.2, 10.14], [-7.96, -7.14, 10.08], [-3.18, -7.76, 10.99], [-3.18, -9.72, 11.0], [-6.36, -5.18, 12.84], [-6.36, -7.14, 12.84], [-7.96, -7.77, 13.76], [-7.96, -9.73, 13.76], [-7.96, -5.18, 15.59], [-7.96, -7.14, 15.59], [-3.18, -7.77, 16.51], [-3.18, -9.73, 16.51], [-6.36, -5.18, 18.35], [-6.36, -7.14, 18.35], [-7.96, -7.77, 19.27], [-7.96, -9.73, 19.27], [-1.58, -5.15, 21.11], [-7.95, -7.11, 21.09], [-3.14, -7.78, 22.0], [-3.15, -9.72, 22.0], [-6.39, -5.13, 23.91], [-6.41, -7.09, 23.86], [-7.93, -7.8, 24.88], [-7.93, -9.71, 24.82], [-4.59, -6.86, 48.64], [-7.77, -6.86, 48.41], [-3.0, -5.13, 46.12], [-3.0, -8.59, 46.12], [-4.59, -6.86, 46.18], [-7.77, -6.86, 43.85], [-4.59, -6.86, 43.42], [-7.77, -6.86, 40.67], [-4.59, -6.86, 40.24], [-3.0, -8.59, 37.97], [-3.0, -5.13, 37.98], [-7.77, -6.86, 37.97], [-4.59, -6.86, 35.71], [-7.77, -6.86, 35.28], [-4.59, -6.86, 32.53], [-7.77, -6.86, 32.1], [-6.15, -8.61, 29.81], [-6.17, -5.17, 29.93], [-4.59, -6.84, 30.07], [-7.77, -6.9, 27.5], [-4.57, -6.02, 26.65], [-7.77, -10.31, 48.64], [-4.59, -10.32, 48.41], [-6.18, -8.59, 46.12], [-3.0, -1.68, 46.12], [-7.77, -10.31, 46.18], [-4.59, -10.31, 43.85], [-7.77, -10.31, 43.42], [-4.59, -10.31, 40.67], [-7.77, -10.32, 40.24], [-3.0, -1.68, 37.97], [-6.18, -8.59, 37.98], [-4.59, -10.31, 37.97], [-7.77, -10.31, 35.71], [-4.59, -10.31, 35.28], [-7.77, -10.31, 32.53], [-4.59, -10.32, 32.1], [-6.19, -1.63, 29.92], [-3.03, -8.61, 29.81], [-7.77, -10.28, 30.03], [-1.41, -0.18, 27.63], [-7.78, -10.27, 27.08], [-1.41, -3.4, 48.64], [-4.59, -3.41, 48.41], [-6.18, -1.68, 46.12], [-6.18, -5.13, 46.12], [-1.41, -3.4, 46.18], [-4.59, -3.4, 43.85], [-1.41, -3.4, 43.42], [-4.59, -3.4, 40.67], [-1.41, -3.4, 40.24], [-6.18, -5.13, 37.97], [-6.18, -1.68, 37.98], [-4.59, -3.4, 37.97], [-1.41, -3.4, 35.71], [-4.59, -3.4, 35.28], [-1.41, -3.4, 32.53], [-4.59, -3.4, 32.1], [-3.01, -5.17, 29.94], [-2.99, -1.63, 29.91], [-1.41, -3.49, 29.86], [-4.6, -3.12, 27.65], [-1.41, -3.57, 27.35]], "largest_force_eV_per_A": 0.064}, "notes_on_the_results": {"warnings": ["The crystals have begun to react or mix, and the values include that. These atoms have lost at least half of their shortest bonds to their own crystal, and are bonded to the other: 1 Ca of Ca₄Sb₂O (from O to N)."]}, "run_times": ["structure search with the learned potential PET-MAD and D3 (175 atoms): 337 s on 16 vCPUs (AMD EPYC).", "r²SCAN+rVV10 potentials and edges of a bulk crystal in our DFT code, 2 runs (4 to 7 atoms): 6 to 9 s each on 16 vCPUs (AMD EPYC, Intel Xeon).", "HSE06 band edges of a bulk crystal in our DFT code, 2 runs (4 to 7 atoms): 9 s each on 16 vCPUs (AMD EPYC, Intel Xeon).", "r²SCAN+rVV10 relaxation of a slab in our DFT code, 3 runs (63 to 175 atoms): 49 to 1,053 s each on 16 vCPUs (AMD EPYC).", "r²SCAN+rVV10 single point of a slab in our DFT code, 3 runs (63 to 175 atoms): 33 to 267 s each on 16 vCPUs (Intel Xeon)."]}